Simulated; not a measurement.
{"material": "R-3 ZnPdF₆(01-12) on P2/c ScTaO₄(010)", "family": "junctions of semiconductors and insulators", "design": {"substrate": "ScTaO4", "film": "ZnPdF6", "fit": 1}, "method": "One abrupt interface between two stoichiometric slabs in vacuum, at 0 K, with the film strained to the substrate. Indices are on the axes of each space group's standard setting. Each crystal was relaxed beforehand in r²SCAN+rVV10 in VASP. The learned potential PET-MAD ranked its faces and endings, and with D3 chose the arrangement, and but for magnetic metals and some other magnets set the film's thinning and inner displacements and each slab's far face, which DFT holds as they are. r²SCAN+rVV10 in our DFT code (PAW, 480 eV, dipole correction) relaxed up to 6 Å on each side of the interface, and the same atoms of each slab alone, for up to three pairs of endings. The values are those of the pair with the highest work of separation less the cost of its two cuts, which is the potential's less what the bare slabs gain in DFT. Band edges are those of the unstrained bulk crystals in HSE06, plus any spin–orbit shift from r²SCAN in VASP, lined up by the atoms' potentials in each slab's middle, and followed to the interface along any field there.", "check_against_measurements": {"summary": "The valence offsets were compared with published measurements on 103 pairs, whatever face was measured, and the conduction offsets on 40, many of them derived from measured gaps. They were 0.91 and 0.93 eV off (root mean square). Half of the valence offsets were within 0.38 eV, but 19 missed by over 1 eV, and the worst by 3.9 eV. Sorted afterwards, those with a face that is said to be made neutral by a partly filled plane, or with a warning of a field, did no better than predicting no change, and those with a gap of over 6 eV were about 1.2 eV off. The work and the dipole are unchecked. About a fifth of the library was added after this comparison: most of its magnets, ordered alloys and semimetals, every crystal of over 24 atoms, and those with Pr, Nd or a noble gas.", "properties": {"valence offset": {"bar": "missed, with a mean error in a change of 0.92 eV, against a bar of 0.35 and 1.76 for predicting no change", "least_change_taken_as_resolved": "0.95 eV"}, "conduction offset": {"bar": "missed, with a mean error in a change of 0.70 eV, against a bar of 0.35 and 1.42 for predicting no change", "least_change_taken_as_resolved": "0.95 eV"}}}, "known_limit": "Our DFT code often warns that a k-mesh, which is shifted off Γ, lacks the crystal's symmetry. For 107 bulk crystals with that warning, the HSE06 gaps were within 0.1 eV of VASP's. Its effect on the slabs is untested.", "warnings": ["Nothing tests how far the two crystals would react in time, or whether this interface could be grown. Other faces, endings or oxygen contents can give very different values."], "caution": "Some of these results are doubtful; see the notes after them.", "substrate": {"formula": "ScTaO4", "space_group": "P2/c", "lattice_lengths_A": [4.803, 5.675, 5.108], "face": "(010)", "cells_in_the_ending": 1, "outer_planes_before_relaxing": "O₂, Sc at 0.4 Å, Ta at 1.2 Å, O₂ at 1.6 Å", "on_the_relaxed_bare_face": "each element's outermost atom lies at a depth of 0.0 Å for O, 0.6 Å for Sc and 1.1 Å for Ta", "hse06_gap_eV": 5.79, "r2scan_rvv10_gap_without_spin_orbit_coupling_eV": 4.66, "spin_orbit_coupling_included": true, "bare_ionisation_energy_eV": 8.11, "bare_electron_affinity_eV": 2.31}, "film": {"formula": "ZnPdF6", "space_group": "R-3", "lattice_lengths_A": [4.864, 4.864, 13.649], "face": "(01-12)", "cells_in_the_ending": 1, "outer_planes_before_relaxing": "F, F₂ at 1.2 Å, ZnPd at 1.7 Å, F₂ at 2.3 Å (the cut goes through a plane of F₂, and leaves it partly filled, with F)", "on_the_relaxed_bare_face": "each element's outermost atom lies at a depth of 0.0 Å for F, 1.7 Å for Pd and 1.9 Å for Zn", "note": "The lattice lengths are the unstrained crystal's, and the bare levels the strained film's.", "hse06_gap_eV": 3.9, "r2scan_rvv10_gap_without_spin_orbit_coupling_eV": 2.19, "spin_orbit_coupling_included": true, "bare_ionisation_energy_eV": 11.14, "bare_electron_affinity_eV": 7.24}, "fit": "1 cell of ZnPdF₆(01-12) on 1 of ScTaO₄(010), with [2-1-10] along [100], in 24.5 Å² and 96 atoms; the film is strained by −0.8% and −4.9% in the plane and +1.2% along its normal", "values": {"valence_offset_eV": -2.74, "conduction_offset_eV": -4.63, "work_of_separation_J_per_m2": 0.65, "shortest_distance_across_A": 2.19, "interface_dipole_eV": 0.29, "alignment": "staggered (type II), with the lower conduction edge in ZnPdF₆ and the higher valence edge in ScTaO₄"}, "standard_errors": {}, "definitions": {"valence_offset_eV": "The film's valence edge less the substrate's.", "conduction_offset_eV": "The film's conduction edge less the substrate's.", "work_of_separation_J_per_m2": "The energy to part the interface into two relaxed slabs, with the film still strained.", "shortest_distance_across_A": "The shortest distance between an atom of the substrate and one of the film.", "interface_dipole_eV": "How far joining raises the film's levels against the substrate's, from where a common vacuum level puts them."}, "search": ["the learned potential PET-MAD, with D3's dispersion, relaxed 32 placings, and has a work of separation of 1.07 J/m² for this one", "ScTaO₄ ends, before relaxing and in one cell of its face, in O₂, Sc at 0.4 Å, Ta at 1.2 Å, O₂ at 1.6 Å", "ZnPdF₆ ends, before relaxing and in one cell of its face, in F, F₂ at 1.2 Å, ZnPd at 1.7 Å, F₂ at 2.3 Å (the cut goes through a plane of F₂, and leaves it partly filled, with F)"], "other_endings": [], "bonding": "shortest distance across 2.19 Å (F–Sc, the film's atom first); contacts within 1.17 times their covalent radii and 0.7 Å of both atoms' shortest: F–Sc 4.1 per nm² at 2.19 Å", "structure": {"cell_A": [[4.803, 0.0, 0.0], [0.13, 5.107, 0.0], [0.0, 0.0, 57.6]], "symbols": "O O Sc Ta O O O O Ta Sc O O O O Sc Ta O O O O Ta Sc O O O O Sc Ta O O O O Ta Sc O O O O Sc Ta O O O O Ta Sc O O F F F Zn Pd F F F F F F Zn Pd F F F F F F Zn Pd F F F F F F Zn Pd F F F F F F Zn Pd F F F F F F Zn Pd F F F", "substrate_atoms": 48, "positions_from_the_learned_potential_A": [[1.29, 2.29, 6.55], [3.56, 0.28, 6.55], [4.89, 3.84, 7.16], [2.42, 1.28, 7.63], [1.44, 4.84, 8.17], [3.54, 2.83, 8.17], [3.47, 0.29, 9.32], [1.39, 2.27, 9.32], [2.5, 3.83, 9.78], [0.03, 1.28, 10.54], [3.74, 3.02, 10.93], [1.25, 4.64, 10.93], [1.19, 2.07, 12.21], [3.68, 0.48, 12.21], [4.9, 3.83, 12.57], [2.43, 1.28, 13.39], [1.48, 4.78, 13.8], [3.52, 2.88, 13.8], [3.46, 0.33, 15.0], [1.41, 2.23, 15.0], [2.5, 3.83, 15.41], [4.84, 1.28, 16.23], [3.75, 3.04, 16.59], [1.25, 4.62, 16.59], [1.19, 2.07, 17.89], [3.68, 0.48, 17.89], [4.9, 3.83, 18.24], [2.43, 1.28, 19.07], [1.48, 4.78, 19.48], [3.52, 2.88, 19.48], [3.46, 0.33, 20.67], [1.41, 2.23, 20.67], [2.5, 3.83, 21.08], [4.84, 1.28, 21.91], [3.75, 3.04, 22.26], [1.25, 4.62, 22.26], [1.19, 2.07, 23.54], [3.68, 0.48, 23.52], [4.9, 3.83, 23.97], [2.43, 1.26, 24.73], [1.5, 4.77, 25.1], [3.53, 2.85, 25.11], [3.54, 0.28, 26.28], [1.41, 2.21, 26.35], [2.54, 3.8, 26.8], [4.82, 1.21, 27.49], [3.7, 2.89, 27.91], [1.42, 4.77, 27.87], [3.15, 5.0, 51.05], [0.82, 4.4, 49.96], [1.49, 1.85, 50.04], [4.84, 2.81, 49.16], [2.27, 0.23, 49.38], [3.14, 3.69, 48.74], [3.86, 1.15, 48.82], [1.51, 0.56, 47.6], [0.75, 3.08, 47.36], [3.16, 2.45, 46.27], [4.02, 4.99, 46.29], [2.24, 0.78, 45.71], [4.73, 3.34, 45.65], [0.64, 1.69, 45.03], [1.52, 4.22, 45.06], [3.97, 3.58, 43.91], [3.03, 0.99, 43.78], [0.69, 0.34, 42.63], [1.56, 2.88, 42.65], [4.74, 3.78, 42.03], [2.27, 1.23, 42.03], [3.12, 4.68, 41.41], [3.86, 2.11, 41.43], [1.52, 1.47, 40.28], [0.71, 3.98, 40.15], [3.16, 3.34, 39.0], [3.91, 0.77, 39.02], [2.28, 1.67, 38.4], [4.75, 4.22, 38.4], [0.66, 2.57, 37.78], [1.54, 5.1, 37.8], [3.99, 4.46, 36.65], [3.05, 1.86, 36.52], [0.71, 1.22, 35.37], [1.58, 3.76, 35.39], [4.76, 4.66, 34.78], [2.3, 2.11, 34.79], [3.03, 0.47, 34.12], [3.87, 3.02, 34.14], [1.47, 2.37, 33.06], [0.72, 4.9, 32.76], [3.19, 4.38, 31.56], [3.94, 1.83, 31.66], [2.23, 2.71, 31.32], [4.67, 0.17, 31.03], [0.76, 3.64, 30.4], [1.43, 1.14, 30.42], [3.89, 0.59, 29.32]], "relaxed_positions_A": [[1.29, 2.29, 6.55], [3.56, 0.28, 6.55], [4.89, 3.84, 7.16], [2.42, 1.28, 7.63], [1.44, 4.84, 8.17], [3.54, 2.83, 8.17], [3.47, 0.29, 9.32], [1.39, 2.27, 9.32], [2.5, 3.83, 9.78], [0.03, 1.28, 10.54], [3.74, 3.02, 10.93], [1.25, 4.64, 10.93], [1.19, 2.07, 12.21], [3.68, 0.48, 12.21], [4.9, 3.83, 12.57], [2.43, 1.28, 13.39], [1.48, 4.78, 13.8], [3.52, 2.88, 13.8], [3.46, 0.33, 15.0], [1.41, 2.23, 15.0], [2.5, 3.83, 15.41], [4.84, 1.28, 16.23], [3.75, 3.04, 16.59], [1.25, 4.62, 16.59], [1.19, 2.07, 17.89], [3.68, 0.48, 17.89], [4.9, 3.83, 18.24], [2.43, 1.28, 19.07], [1.48, 4.78, 19.48], [3.52, 2.88, 19.48], [3.46, 0.33, 20.67], [1.41, 2.23, 20.67], [2.5, 3.83, 21.08], [4.84, 1.28, 21.91], [3.75, 3.04, 22.26], [1.25, 4.62, 22.26], [1.18, 2.07, 23.56], [3.67, 0.48, 23.55], [4.89, 3.83, 23.93], [2.43, 1.26, 24.72], [1.48, 4.78, 25.13], [3.53, 2.84, 25.16], [3.5, 0.27, 26.31], [1.38, 2.23, 26.36], [2.5, 3.81, 26.82], [4.8, 1.24, 27.44], [3.63, 2.88, 27.99], [1.37, 4.79, 27.9], [3.2, 5.05, 50.94], [0.88, 4.45, 49.85], [1.55, 1.9, 49.93], [4.89, 2.85, 49.05], [2.33, 0.27, 49.27], [3.19, 3.73, 48.62], [3.91, 1.2, 48.71], [1.56, 0.6, 47.48], [0.81, 3.12, 47.24], [3.21, 2.49, 46.16], [4.08, 5.04, 46.18], [2.3, 0.82, 45.59], [4.79, 3.38, 45.53], [0.69, 1.73, 44.92], [1.57, 4.26, 44.94], [4.03, 3.62, 43.79], [3.09, 1.03, 43.66], [0.74, 0.39, 42.51], [1.61, 2.92, 42.53], [4.79, 3.82, 41.91], [2.33, 1.27, 41.91], [3.17, 4.72, 41.29], [3.92, 2.15, 41.31], [1.57, 1.51, 40.16], [0.76, 4.02, 40.04], [3.22, 3.38, 38.89], [3.96, 0.81, 38.9], [2.34, 1.71, 38.29], [4.81, 4.26, 38.29], [0.72, 2.61, 37.66], [1.59, 5.14, 37.69], [4.05, 4.5, 36.54], [3.11, 1.91, 36.41], [0.76, 1.27, 35.26], [1.64, 3.8, 35.28], [4.82, 4.71, 34.64], [2.35, 2.15, 34.67], [3.06, 0.5, 34.04], [3.93, 3.04, 34.06], [1.56, 2.41, 32.94], [0.76, 4.92, 32.75], [3.21, 4.36, 31.54], [3.96, 1.82, 31.63], [2.31, 2.7, 31.11], [4.69, 0.16, 30.99], [0.76, 3.61, 30.36], [1.47, 1.1, 30.38], [3.88, 0.58, 29.32]], "largest_force_eV_per_A": 0.034}, "notes_on_the_results": {"warnings": ["ZnPdF₆'s bare levels, and so the dipole, are those of its partly filled plane, and may be far from a real surface's. So may the line-up, where the crystals hardly bond."]}, "run_times": ["structure search with the learned potential PET-MAD and D3 (96 atoms): 341 s on 16 vCPUs (AMD EPYC).", "r²SCAN+rVV10 potentials and edges of a bulk crystal in our DFT code, 2 runs (8 to 12 atoms): 5 to 8 s each on 16 vCPUs (AMD EPYC).", "HSE06 band edges of a bulk crystal in our DFT code, 2 runs (8 to 12 atoms): 11 to 15 s each on 16 vCPUs (AMD EPYC).", "r²SCAN+rVV10 relaxation of a slab in our DFT code, 3 runs (48 to 96 atoms): 33 to 1,615 s each on 16 vCPUs (AMD EPYC, Intel Xeon).", "r²SCAN+rVV10 single point of a slab in our DFT code, 3 runs (48 to 96 atoms): 23 to 127 s each on 16 vCPUs (AMD EPYC)."]}